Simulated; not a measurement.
{"property": "local vibrational modes of a defect", "host": "bixbyite In₂O₃", "formula": "In2O3", "defect": "Al on a site of In paired with Mo on a site of In", "symbol": "Al_In–Mo_In", "charge": "+3", "space_group_of_the_host": "Ia-3", "series": ["Local modes of Al on a site of In paired with another defect, in bixbyite In₂O₃", "Local modes of Al_In–Mo_In in bixbyite In₂O₃, by charge", "Local modes of Al_In–Mo_In(+3) across hosts"], "method": "Every value is calculated by DFT, and not measured, in the plane-wave PAW program VASP 6.6.1, and is in the meta-GGA r²SCAN unless it's under another method's name. The cell has 80 sites, on the lattice of r²SCAN in our DFT code, with one mean-value k-point, a cutoff of 500 eV and the PAW files Al, In_d, Mo_sv_GW and O_GW_new. Its charge has a uniform background, and its forces no correction for that. Each run began with a rough one in PBEsol, from neutral atoms, whose mismatch in charge can set off a BRMIX warning there. The form and spin that it starts from were the lowest at this charge in HSE06, in a search of many sites, shapes and spins in our DFT code, on an earlier build, in which this charge is stable for some Fermi levels. That leaves out states whose carrier spreads into the host's bands. Such a search misses a lower form in about 4% of cases. r²SCAN relaxed that start, and moved the light atom (Al#1) by ±0.02 Å along three axes. The other force constants began as the perfect supercell's in r²SCAN, with guessed springs for new bonds. Those that a local mode needs were then calculated, by further moves along it, until at least 95% of it lay along calculated moves. That analysis is by our own code. To compare methods, the screened hybrid HSE06 and the GGAs PBEsol and RPBE were each set to relax the defect in that cell, and to move it there along the highest of those modes, up to three (only the highest of a degenerate set), allowing for a small change in their shape. All keep that one lattice. Each method's own would change its values. There is no dispersion term, spin–orbit coupling, temperature or zero-point expansion of the lattice.", "lab_check": "For modes of heavier atoms, r²SCAN passed a check against 45 measured lines in semiconductors, with none in an oxide. It found no mode for one. Its harmonic values of the rest were 2.0% off on average and 9% at worst, and its changes between defects in one host were 8% off, with the right sign in 269 of the 270 that were over 3%. HSE06 was about 2% off, and PBEsol and RPBE 3 to 4% too low. Over both H and heavier atoms, 45 isotope shifts were 4.6% off. Most of the measured lines were read in abstracts, reviews and tables, and no mode in a gap of the host's bands was among them.", "known_error": "In 95 defects in oxides, nitrides and other crystals with wide gaps, a cell of about twice this size changed local modes by 0.5% on average and 2.6% at most, but for one that relaxed otherwise. A 2×2×2 k-mesh changed those of about 120 defects by 0.2% on average and 3% at most. Harder PAW files at 950 eV changed 115 defects' modes by 0.5% on average and 7% at most. Moving every atom changed three defects' by at most 0.2%. A mode near a band's edge can count as local in one cell and not in another, and one can be missed if it's weakly localised, above all in a gap, or if it lies mostly on a displaced neighbour. Under 1,000 cm⁻¹ HSE06's values, which come from its forces, are now and then rough. ", "definitions": "A local mode here lies outside the perfect crystal's phonon bands (over 1% above their top, or in a gap and 2.5% clear of them), and has at least 30% of its kinetic energy on the light atoms and their neighbours. The defect's other atoms may have modes of their own, which are given apart, and only where they were calculated and lie over 2% above the bands. The point group is that of the atoms within about 3 Å of the defect, to 0.05 Å. Modes that it makes degenerate are given as one, at their mean, since the cell's shape and its k-points can split them, and can lower the point group too. Wavenumbers are harmonic unless they're called anharmonic, and are for each element's commonest isotope. Whether a mode shows in infrared absorption or Raman scattering isn't calculated. A light atom's force constants and own wavenumbers are with every other atom held, along its three principal axes, and aren't lines of a spectrum. Its quartiles are those of the wavenumbers among which its kinetic energy along that axis is shared once all atoms move. Inside the host's bands these are rough, since they rest mostly on the perfect crystal's force constants, and are no sharp lines. A small v is a vacancy.", "notes": ["The perfect host's force constants were calculated with the PAW file In_d_GW in place of In_d.", "In the search r²SCAN preferred a somewhat different structure, so in r²SCAN this one may be metastable.", "The partly guessed force constants suggest a further mode above the host's bands, on the defect's other atoms, and higher than the local modes. It wasn't calculated, and may be false.", "PBEsol has no value for a mode that may mix strongly with others in that method, or that it found unstable."], "structure_in_r²SCAN": {"shape": "One Al lies on a 6-fold site of In, with 5 O at 1.86 to 1.98 Å. One Mo lies on a 6-fold site of In, with 6 O at 1.82 to 2.17 Å. Those two atoms are 3.97 Å apart.", "point_group": "C1", "atoms_Å": {"Al#1": "0.000 0.000 0.000", "O#2": "1.164 -0.780 1.222", "O#3": "1.072 1.314 -0.944", "O#4": "-0.960 1.325 1.052", "O#5": "0.694 -1.237 -1.357", "O#6": "-1.418 -1.207 0.674", "Mo#7": "-2.930 0.065 -2.673", "O#8": "1.230 1.038 3.534", "O#9": "-3.588 -1.092 -1.344"}, "largest_force_left_eV/Å": 0.007}, "electrons_in_r²SCAN": {"net_spin_μB": 0, "least_gap_within_one_spin_at_the_k_point_eV": 2.1, "energies_of_other_net_spins_above_it_unrelaxed_eV": {"2 μB": 2.34}}, "top_of_the_host's_phonon_bands_in_r²SCAN": "628 cm⁻¹, from the force constants of a perfect cell of 160 sites. Those lack the long-range field of the longest longitudinal optical waves, which may lie higher, or in a gap. Without that field a gap among the optical bands can also close, and a mode in it then isn't listed.", "local_modes": [{"r²SCAN_wavenumber_cm⁻¹": 642, "degeneracy": 1, "lies": "2% above the host's phonon bands, but so near them that the longest longitudinal optical waves, which the cell lacks, may reach it", "motion": "It's mostly a motion of other atoms, with under a tenth of its kinetic energy on Al#1.", "shares_of_its_kinetic_energy": {"O#2": 0.57, "O#8": 0.08, "O#5": 0.07, "O#6": 0.06, "Al#1": 0.04}, "moves_for_a_longest_of_1": {"Al#1": "-0.15 0.07 -0.11", "O#2": "0.78 0.03 0.63", "O#3": "0.04 0.13 -0.04", "O#4": "-0.02 0.14 0.01", "O#5": "0.00 -0.18 -0.31", "O#6": "-0.25 -0.22 -0.04", "O#8": "0.28 -0.13 -0.20", "O#9": "0.01 0.11 -0.08"}, "changes_of_bonds_with_those_moves": {"Al#1–O#2": 1.08, "Al#1–O#3": 0.11, "Al#1–O#5": 0.35, "Al#1–O#6": 0.27}, "isotopes_in_r²SCAN": [{"change": "¹⁸O in place of ¹⁶O at O#2", "no_value": "It then mixes with other modes, or no longer counts as local."}], "by_method_cm⁻¹": {"r²SCAN": 642, "HSE06": 651, "PBEsol": 608, "RPBE": 625}, "methods'_range_as_%_of_their_mean": 6.8}, {"r²SCAN_wavenumber_cm⁻¹": 280, "degeneracy": 1, "lies": "in the gap between the host's phonon bands, from 259 to 290 cm⁻¹", "motion": "It's mostly a motion of other atoms, with under a tenth of its kinetic energy on Al#1.", "shares_of_its_kinetic_energy": {"O#5": 0.13, "O#2": 0.07, "Al#1": 0.07, "O#9": 0.05, "Mo#7": 0.04, "O#3": 0.03}, "moves_for_a_longest_of_1": {"Al#1": "-0.15 0.34 -0.40", "O#2": "0.20 0.13 -0.69", "O#3": "0.02 0.46 0.09", "O#4": "-0.07 0.22 0.05", "O#5": "-0.17 0.73 -0.66", "O#6": "-0.02 0.19 -0.26", "Mo#7": "0.07 0.17 0.13", "O#8": "-0.13 0.07 -0.25", "O#9": "0.02 -0.30 -0.55"}, "changes_of_bonds_with_those_moves": {"Al#1–O#2": 0.12, "Al#1–O#4": 0.12}, "by_method_cm⁻¹": {"r²SCAN": 280, "HSE06": 278, "PBEsol": 271, "RPBE": 278}, "methods'_range_as_%_of_their_mean": 3.0}, {"r²SCAN_wavenumber_cm⁻¹": 270, "degeneracy": 1, "lies": "in the gap between the host's phonon bands, from 259 to 290 cm⁻¹, but so near them that the longest longitudinal optical waves, which the cell lacks, may reach it", "motion": "It's mostly a motion of other atoms, with under a tenth of its kinetic energy on Al#1.", "shares_of_its_kinetic_energy": {"O#2": 0.1, "O#6": 0.1, "O#5": 0.09, "O#9": 0.07, "O#3": 0.06, "O#4": 0.05, "Al#1": 0.04}, "moves_for_a_longest_of_1": {"Al#1": "0.07 0.18 -0.46", "O#2": "0.55 0.18 -0.81", "O#3": "0.52 0.21 -0.53", "O#4": "0.26 -0.07 -0.69", "O#5": "-0.80 0.49 -0.24", "O#6": "0.21 -0.44 0.87", "Mo#7": "-0.10 -0.13 0.01", "O#8": "-0.17 -0.15 -0.18", "O#9": "0.20 0.34 0.79"}, "changes_of_bonds_with_those_moves": {"Al#1–O#3": 0.3, "Al#1–O#4": -0.4, "Al#1–O#5": -0.65, "Al#1–O#6": 0.73}, "by_method_cm⁻¹": {"r²SCAN": 270, "HSE06": 268, "RPBE": 276}, "methods'_range_as_%_of_their_mean": 3.2}], "light_atoms_in_r²SCAN": [{"atom": "Al#1", "neighbours_Å": {"O#2": 1.86, "O#3": 1.941, "O#4": 1.945, "O#5": 1.964, "O#6": 1.98}, "principal_axes": [{"axis": "0.55 -0.72 0.42", "force_constant_eV/Å²": 15.9, "own_wavenumber_cm⁻¹": 400, "quartiles_cm⁻¹": [280, 380, 460]}, {"axis": "0.62 0.02 -0.78", "force_constant_eV/Å²": 14.5, "own_wavenumber_cm⁻¹": 383, "quartiles_cm⁻¹": [320, 370, 420]}, {"axis": "-0.56 -0.69 -0.46", "force_constant_eV/Å²": 11.1, "own_wavenumber_cm⁻¹": 335, "quartiles_cm⁻¹": [250, 280, 360]}]}], "bonds_by_method_Å": {"Al#1–O#2": {"r²SCAN": 1.86, "HSE06": 1.848, "PBEsol": 1.887, "RPBE": 1.888}}, "host_crystal": {"primitive_cell_Å": ["5.0785 5.0785 5.0785", "5.0785 -5.0785 -5.0785", "-5.0785 5.0785 -5.0785"], "supercell_matrices": {"80 sites": [[1, 0, 1], [0, 1, 1], [-1, -1, 0]]}}, "run_times": ["r²SCAN relaxation, force constants and local modes, in VASP, in the small cell (80 atoms): 9,165 s on 16 vCPUs (Intel Xeon).", "HSE06 relaxation and displacements, in VASP, in the small cell (80 atoms): 6,607 s on 32 vCPUs (AMD EPYC).", "PBEsol relaxation and displacements, in VASP, in the small cell (80 atoms): 711 s on 16 vCPUs (Intel Xeon).", "RPBE relaxation and displacements, in VASP, in the small cell (80 atoms): 983 s on 16 vCPUs (AMD EPYC).", "r²SCAN single point at another spin, in VASP, in the small cell (80 atoms): 395 s on 16 vCPUs (Intel Xeon)."]}